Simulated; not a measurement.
{"material": "P-1 HfZrO₄(001) [baddeleyite (001)] on Fd-3m C(100)", "family": "junctions of semiconductors and insulators", "design": {"substrate": "C", "film": "HfZrO4", "fit": 1}, "method": "One abrupt interface between two stoichiometric slabs in vacuum, at 0 K, with the film strained to the substrate. Indices are on the axes of each space group's standard setting. Each crystal was relaxed beforehand in r²SCAN+rVV10 in VASP. The learned potential PET-MAD ranked its faces and endings, and with D3 chose the arrangement, and but for magnetic metals and some other magnets set the film's thinning and inner displacements and each slab's far face, which DFT holds as they are. r²SCAN+rVV10 in our DFT code (PAW, 480 eV, dipole correction) relaxed up to 6 Å on each side of the interface, and the same atoms of each slab alone, for up to three pairs of endings. The values are those of the pair with the highest work of separation less the cost of its two cuts, which is the potential's less what the bare slabs gain in DFT. Band edges are those of the unstrained bulk crystals in HSE06, plus any spin–orbit shift from r²SCAN in VASP, lined up by the atoms' potentials in each slab's middle, and followed to the interface along any field there.", "check_against_measurements": {"summary": "The valence offsets were compared with published measurements on 103 pairs, whatever face was measured, and the conduction offsets on 40, many of them derived from measured gaps. They were 0.91 and 0.93 eV off (root mean square). Half of the valence offsets were within 0.38 eV, but 19 missed by over 1 eV, and the worst by 3.9 eV. Sorted afterwards, those with a face that is said to be made neutral by a partly filled plane, or with a warning of a field, did no better than predicting no change, and those with a gap of over 6 eV were about 1.2 eV off. The work and the dipole are unchecked. About a fifth of the library was added after this comparison: most of its magnets, ordered alloys and semimetals, every crystal of over 24 atoms, and those with Pr, Nd or a noble gas.", "properties": {"valence offset": {"bar": "missed, with a mean error in a change of 0.92 eV, against a bar of 0.35 and 1.76 for predicting no change", "least_change_taken_as_resolved": "0.95 eV"}, "conduction offset": {"bar": "missed, with a mean error in a change of 0.70 eV, against a bar of 0.35 and 1.42 for predicting no change", "least_change_taken_as_resolved": "0.95 eV"}}}, "known_limit": "Our DFT code often warns that a k-mesh, which is shifted off Γ, lacks the crystal's symmetry. For 107 bulk crystals with that warning, the HSE06 gaps were within 0.1 eV of VASP's. Its effect on the slabs is untested.", "warnings": ["HfZrO₄ is a small ordered cell, which stands for a crystal whose mixed atoms are usually disordered. Its gap and band edges may differ from a random one's by a few tenths of an eV.", "Nothing tests how far the two crystals would react in time, or whether this interface could be grown. Other faces, endings or oxygen contents can give very different values."], "caution": "Some of these results are doubtful; see the notes after them.", "substrate": {"formula": "C", "space_group": "Fd-3m", "lattice_lengths_A": [3.559, 3.559, 3.559], "face": "(100)", "cells_in_the_ending": 1, "outer_planes_before_relaxing": "C, C at 0.9 Å, C at 1.8 Å, C at 2.7 Å", "hse06_gap_eV": 5.3, "r2scan_rvv10_gap_without_spin_orbit_coupling_eV": 4.34, "spin_orbit_coupling_included": false, "bare_ionisation_energy_eV": 6.67, "bare_electron_affinity_eV": 1.36}, "film": {"formula": "HfZrO4", "space_group": "P-1", "lattice_lengths_A": [5.118, 5.194, 5.295], "face": "(001)", "cells_in_the_ending": 1, "outer_planes_before_relaxing": "O, ZrO at 0.8 Å, HfO at 1.6 Å, O₂ at 2.5 Å (the cut goes through a plane of O₂, and leaves it partly filled, with O)", "on_the_relaxed_bare_face": "each element's outermost atom lies at a depth of 0.0 Å for O, 0.9 Å for Zr and 1.2 Å for Hf", "note": "The lattice lengths are the unstrained crystal's, and the bare levels the strained film's.", "hse06_gap_eV": 5.37, "r2scan_rvv10_gap_without_spin_orbit_coupling_eV": 4.29, "spin_orbit_coupling_included": true, "bare_ionisation_energy_eV": 8.33, "bare_electron_affinity_eV": 2.97}, "fit": "1 cell of HfZrO₄(001) on 4 of C(100), with [010] along [011], in 25.3 Å² and 120 atoms; the film is strained by −1.7% and −3.1% in the plane and +2.1% along its normal", "values": {"valence_offset_eV": -3.19, "conduction_offset_eV": -3.13, "work_of_separation_J_per_m2": 2.71, "shortest_distance_across_A": 1.43, "interface_dipole_eV": -1.52, "alignment": "staggered (type II), with the lower conduction edge in HfZrO₄ and the higher valence edge in C"}, "standard_errors": {"work_of_separation_J_per_m2": 0.02, "valence_offset_eV": 0.01, "conduction_offset_eV": 0.01, "interface_dipole_eV": 0.04}, "definitions": {"valence_offset_eV": "The film's valence edge less the substrate's.", "conduction_offset_eV": "The film's conduction edge less the substrate's.", "work_of_separation_J_per_m2": "The energy to part the interface into two relaxed slabs, with the film still strained.", "shortest_distance_across_A": "The shortest distance between an atom of the substrate and one of the film.", "interface_dipole_eV": "How far joining raises the film's levels against the substrate's, from where a common vacuum level puts them.", "standard_errors": "Rough allowances for tied endings, a field in a slab, charge in r²SCAN's bands or a semimetal's gap on the k-mesh. They aren't statistical, and leave out the method's own error."}, "search": ["the learned potential PET-MAD, with D3's dispersion, relaxed 32 placings of 2 pairs of endings, and has a work of separation of 2.33 J/m² for this one", "C ends, before relaxing and in one cell of its face, in C, C at 0.9 Å, C at 1.8 Å, C at 2.7 Å", "HfZrO₄ ends, before relaxing and in one cell of its face, in O, ZrO at 0.8 Å, HfO at 1.6 Å, O₂ at 2.5 Å (the cut goes through a plane of O₂, and leaves it partly filled, with O)", "HfZrO₄'s indices are on its ordered cell's axes, and its (001) is the (001) face of its parent baddeleyite", "the far face of C, away from the interface, is capped with hydrogen, which the count of atoms includes"], "other_endings": ["in the same DFT with HfZrO₄ ending in O, HfO at 0.8 Å, ZrO at 1.5 Å, O₂ at 2.5 Å (the cut goes through a plane of O₂, and leaves it partly filled, with O), which ranks 0.08 J/m² behind: valence offset −3.22 eV, conduction offset −3.16 eV, dipole −1.45 eV and work of separation 2.68 J/m², with a bare ionisation energy of 8.43 eV for HfZrO₄ and O–C nearest across (its joined cell's furthest atom, of O, moved 1.26 Å; less sure, for states deep in a bare slab's gap and a rearranged joined cell)", "another pair of endings ties with the first, in this ranking or in the potential's alone, so its values could have come first"], "bonding": "shortest distance across 1.43 Å (O–C, the film's atom first); contacts within 1.17 times their covalent radii and 0.7 Å of both atoms' shortest: O–C 7.9 per nm² at 1.43–1.47 Å, Hf–C 3.9 per nm² at 2.34 Å, Zr–C 3.9 per nm² at 2.36 Å", "structure": {"cell_A": [[5.033, 0.0, 0.0], [0.0, 5.033, 0.0], [0.0, 0.0, 50.4]], "symbols": "C C C C C C C C C C C C C C C C H H C C C C C C C C C C C C C C C C H H C C C C C C C C C C C C C C C C H H C C C C C C C C C C C C C C C C H H O O Zr Hf O O O O Hf Zr O O O O Zr Hf O O O O Hf Zr O O O O Zr Hf O O O O Hf Zr O O O O Zr Hf O O O O Hf Zr O O", "substrate_atoms": 72, "positions_from_the_learned_potential_A": [[0.15, 1.26, 8.14], [5.03, 0.0, 8.98], [1.26, 0.0, 9.87], [1.26, 1.26, 10.76], [5.03, 1.26, 11.65], [0.0, 0.0, 12.53], [1.26, 0.0, 13.42], [1.26, 1.26, 14.31], [0.0, 1.26, 15.2], [0.0, 0.0, 16.09], [1.26, 0.0, 16.98], [1.25, 1.26, 17.87], [5.03, 1.26, 18.8], [0.0, 0.0, 19.73], [1.36, 0.02, 20.51], [1.69, 1.23, 21.38], [4.79, 1.26, 7.12], [1.15, 1.26, 7.89], [0.15, 3.78, 8.14], [5.03, 2.52, 8.98], [1.26, 2.52, 9.87], [1.26, 3.77, 10.76], [5.03, 3.77, 11.65], [0.0, 2.52, 12.53], [1.26, 2.52, 13.42], [1.26, 3.77, 14.31], [0.0, 3.77, 15.2], [0.0, 2.52, 16.09], [1.26, 2.52, 16.98], [1.25, 3.77, 17.87], [5.03, 3.77, 18.81], [5.02, 2.51, 19.74], [1.33, 2.5, 20.56], [1.69, 3.79, 21.31], [4.79, 3.78, 7.12], [1.15, 3.77, 7.89], [2.66, 1.26, 8.14], [2.51, 0.0, 8.98], [3.77, 0.0, 9.87], [3.78, 1.26, 10.76], [2.52, 1.26, 11.65], [2.52, 0.0, 12.53], [3.77, 0.0, 13.42], [3.77, 1.26, 14.31], [2.52, 1.26, 15.2], [2.52, 0.0, 16.09], [3.77, 0.0, 16.98], [3.78, 1.26, 17.87], [2.52, 1.26, 18.7], [2.53, 0.0, 19.55], [3.69, 5.02, 20.56], [3.29, 1.26, 21.34], [2.27, 1.26, 7.12], [3.67, 1.26, 7.89], [2.66, 3.78, 8.14], [2.51, 2.52, 8.98], [3.77, 2.52, 9.87], [3.78, 3.77, 10.76], [2.52, 3.77, 11.65], [2.52, 2.52, 12.53], [3.77, 2.52, 13.42], [3.77, 3.77, 14.31], [2.52, 3.77, 15.2], [2.52, 2.52, 16.09], [3.77, 2.52, 16.98], [3.78, 3.77, 17.87], [2.52, 3.77, 18.71], [2.51, 2.52, 19.56], [3.67, 2.52, 20.55], [3.33, 3.77, 21.4], [2.27, 3.78, 7.12], [3.67, 3.77, 7.89], [2.92, 1.64, 43.28], [0.39, 4.4, 43.0], [4.21, 2.87, 42.38], [1.74, 0.52, 42.08], [2.94, 4.06, 41.53], [0.64, 2.07, 41.17], [3.17, 1.65, 40.66], [0.9, 4.75, 40.19], [2.06, 3.12, 39.73], [4.57, 0.91, 39.33], [3.41, 4.33, 38.91], [0.61, 2.49, 38.37], [3.05, 1.99, 38.04], [0.18, 0.2, 37.36], [4.16, 3.52, 37.06], [1.65, 1.36, 36.62], [2.69, 4.67, 36.32], [0.56, 2.91, 35.63], [3.14, 2.38, 35.4], [1.01, 0.61, 34.71], [2.05, 3.93, 34.4], [4.57, 1.76, 33.96], [3.52, 0.05, 33.66], [0.63, 3.34, 32.97], [3.06, 2.79, 32.73], [0.17, 1.05, 32.03], [4.15, 4.37, 31.73], [1.64, 2.21, 31.29], [2.68, 0.49, 30.98], [0.55, 3.75, 30.3], [3.13, 3.22, 30.06], [1.0, 1.46, 29.37], [2.04, 4.77, 29.07], [4.56, 2.61, 28.63], [3.51, 0.89, 28.33], [0.64, 4.14, 27.6], [3.1, 3.64, 27.32], [0.35, 1.74, 26.83], [4.15, 0.21, 26.38], [1.63, 3.0, 25.98], [2.95, 1.51, 25.35], [0.5, 4.47, 24.98], [3.02, 4.09, 24.63], [0.72, 2.01, 24.3], [1.87, 0.58, 23.64], [4.39, 3.2, 23.45], [3.72, 1.29, 22.72], [1.07, 3.97, 22.57]], "relaxed_positions_A": [[0.15, 1.26, 8.14], [5.03, 0.0, 8.98], [1.26, 0.0, 9.87], [1.26, 1.26, 10.76], [5.03, 1.26, 11.65], [0.0, 0.0, 12.53], [1.26, 0.0, 13.42], [1.26, 1.26, 14.31], [0.0, 1.26, 15.2], [0.0, 0.0, 16.09], [1.26, 0.0, 16.98], [1.25, 1.26, 17.87], [5.03, 1.26, 18.81], [0.0, 0.0, 19.73], [1.35, 0.02, 20.51], [1.69, 1.24, 21.4], [4.79, 1.26, 7.12], [1.15, 1.26, 7.89], [0.15, 3.78, 8.14], [5.03, 2.52, 8.98], [1.26, 2.52, 9.87], [1.26, 3.77, 10.76], [5.03, 3.77, 11.65], [0.0, 2.52, 12.53], [1.26, 2.52, 13.42], [1.26, 3.77, 14.31], [0.0, 3.77, 15.2], [0.0, 2.52, 16.09], [1.26, 2.52, 16.98], [1.25, 3.77, 17.87], [5.03, 3.78, 18.81], [5.03, 2.52, 19.74], [1.33, 2.51, 20.57], [1.69, 3.8, 21.33], [4.79, 3.78, 7.12], [1.15, 3.77, 7.89], [2.66, 1.26, 8.14], [2.51, 0.0, 8.98], [3.77, 0.0, 9.87], [3.78, 1.26, 10.76], [2.52, 1.26, 11.65], [2.52, 0.0, 12.53], [3.77, 0.0, 13.42], [3.77, 1.26, 14.31], [2.52, 1.26, 15.2], [2.52, 0.0, 16.09], [3.77, 0.0, 16.98], [3.78, 1.26, 17.87], [2.51, 1.26, 18.71], [2.52, 0.01, 19.55], [3.69, 5.03, 20.57], [3.29, 1.27, 21.34], [2.27, 1.26, 7.12], [3.67, 1.26, 7.89], [2.66, 3.78, 8.14], [2.51, 2.52, 8.98], [3.77, 2.52, 9.87], [3.78, 3.77, 10.76], [2.52, 3.77, 11.65], [2.52, 2.52, 12.53], [3.77, 2.52, 13.42], [3.77, 3.77, 14.31], [2.52, 3.77, 15.2], [2.52, 2.52, 16.09], [3.77, 2.52, 16.98], [3.78, 3.77, 17.87], [2.52, 3.78, 18.71], [2.51, 2.52, 19.57], [3.68, 2.53, 20.55], [3.34, 3.77, 21.42], [2.27, 3.78, 7.12], [3.67, 3.77, 7.89], [2.93, 1.65, 43.29], [0.39, 4.41, 43.01], [4.22, 2.88, 42.39], [1.74, 0.53, 42.09], [2.94, 4.07, 41.54], [0.64, 2.08, 41.18], [3.17, 1.67, 40.67], [0.91, 4.76, 40.2], [2.06, 3.13, 39.74], [4.57, 0.92, 39.34], [3.42, 4.34, 38.92], [0.61, 2.5, 38.38], [3.05, 2.0, 38.05], [0.19, 0.22, 37.37], [4.16, 3.53, 37.07], [1.66, 1.37, 36.63], [2.69, 4.68, 36.33], [0.57, 2.92, 35.64], [3.14, 2.39, 35.41], [1.02, 0.62, 34.72], [2.05, 3.94, 34.41], [4.58, 1.78, 33.97], [3.52, 0.06, 33.67], [0.63, 3.36, 32.98], [3.06, 2.8, 32.74], [0.18, 1.06, 32.04], [4.15, 4.38, 31.74], [1.64, 2.22, 31.3], [2.68, 0.5, 31.0], [0.55, 3.77, 30.31], [3.13, 3.24, 30.08], [1.01, 1.47, 29.39], [2.04, 4.78, 29.08], [4.57, 2.62, 28.64], [3.51, 0.9, 28.34], [0.65, 4.15, 27.64], [3.1, 3.65, 27.35], [0.35, 1.76, 26.86], [4.16, 0.21, 26.37], [1.64, 3.0, 25.97], [2.94, 1.5, 25.4], [0.5, 4.47, 25.01], [3.02, 4.09, 24.66], [0.72, 1.99, 24.33], [1.88, 0.58, 23.63], [4.39, 3.21, 23.46], [3.71, 1.31, 22.75], [1.06, 3.98, 22.59]], "largest_force_eV_per_A": 0.142}, "notes_on_the_results": {"warnings": ["Alone, the slab of C has states deep in its gap, as a face that isn't fully reconstructed does. Its bare levels, the dipole and the work may therefore be far from a real surface's, and so may the line-up where the crystals hardly bond.", "In the slab of HfZrO₄, the elements' potentials have shifted from the bulk's by amounts that differ by 0.30 eV, and their mean places its edges.", "HfZrO₄'s bare levels, and so the dipole, are those of its partly filled plane, and may be far from a real surface's. So may the line-up, where the crystals hardly bond.", "The joined cell has rearranged, moving an atom of O in HfZrO₄ by 1.2 Å, and another search could end elsewhere."]}, "run_times": ["structure search with the learned potential PET-MAD and D3 (120 atoms): 395 s on 16 vCPUs (AMD EPYC).", "r²SCAN+rVV10 potentials and edges of a bulk crystal in our DFT code, 2 runs (2 to 12 atoms): 6 to 7 s each on 16 vCPUs (AMD EPYC).", "HSE06 band edges of a bulk crystal in our DFT code, 2 runs (2 to 12 atoms): 4 to 9 s each on 16 vCPUs (AMD EPYC).", "r²SCAN+rVV10 relaxation of a slab in our DFT code, 5 runs (48 to 120 atoms): 49 to 632 s each on 16 vCPUs (AMD EPYC).", "r²SCAN+rVV10 single point of a slab in our DFT code, 5 runs (48 to 120 atoms): 12 to 70 s each on 16 vCPUs (AMD EPYC, Intel Xeon)."]}